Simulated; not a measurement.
{"formula": "AlTa3(PO4)6", "space_group": "R3", "property": "elastic stiffness", "method": {"name": "r²SCAN, from the stresses under strains of about 1% with the atoms relaxed, at 0 K", "program": "dft", "known_error": "In our tests of r²SCAN on semiconductors and insulators without moments, the bulk modulus was typically 6% from the measured one (167 crystals), and the shear modulus 4%, mostly too high (57)."}, "notes": ["The constants are the independent ones, in Voigt's notation, with x along a and y in the plane of a and b.", "The first three moduli are a polycrystal's, as Hill's means of Reuss's and Voigt's bounds, and they give the sound speeds and the Debye temperature. The hydrostatic bulk modulus is a single crystal's, in the limit of zero pressure. The minimum conductivity is Cahill's estimate of what vibrations alone would carry in the same solid fully disordered, at high temperature, and isn't the crystal's.", "An elastically stable crystal can still have unstable vibrations.", "The values leave out spin–orbit coupling.", "The remaining notes are on the crystal's structure and ground state.", "In a wide-gap oxide of Ti, V, Nb, Ta, Mo or W, the gap in r²SCAN is typically 0 to 15% below the measured edge of absorption, by our tests."], "values": {"bulk_modulus_GPa": 91.7, "shear_modulus_GPa": 49.0, "young_modulus_GPa": 125, "poisson_ratio": 0.27, "elastically_stable": true, "elastic_constants_GPa": {"C11": 201, "C12": 70.2, "C13": 73.8, "C33": 82.1, "C44": 62.1, "C14": -10.5, "C15": 3.4}, "density_g_per_cm3": 4.03, "hydrostatic_bulk_modulus_GPa": 81.2, "bulk_modulus_bounds_GPa": [81.2, 102], "shear_modulus_bounds_GPa": [42.3, 55.8], "universal_anisotropy_index": 1.9, "bulk_over_shear_modulus": 1.87, "young_moduli_along_x_y_z_GPa": [133, 133, 42.0], "linear_compressibilities_along_x_y_z_per_TPa": [0.73, 0.73, 10.9], "longitudinal_sound_speed_km_per_s": 6.24, "transverse_sound_speed_km_per_s": 3.49, "mean_sound_speed_km_per_s": 3.88, "debye_temperature_K": 482, "minimum_lattice_thermal_conductivity_W_per_m_K": 1.3}, "structure": {"cell": {"a": 8.584, "c": 22.076}, "sites": [["Al", "3a", 0, 0, 0.0004], ["Ta", "3a", 0, 0, 0.2169], ["Ta", "3a", 0, 0, 0.4994], ["Ta", "3a", 0, 0, 0.7151], ["P", "9b", 0.0045, 0.7272, 0.1042], ["P", "9b", 0.0144, 0.296, 0.6083], ["O", "9b", 0.0183, 0.1975, 0.265], ["O", "9b", 0.0324, 0.2005, 0.5517], ["O", "9b", 0.0357, 0.8303, 0.7633], ["O", "9b", 0.0415, 0.844, 0.0501], ["O", "9b", 0.1641, 0.6927, 0.8294], ["O", "9b", 0.1668, 0.4674, 0.329], ["O", "9b", 0.1645, 0.6966, 0.1156], ["O", "9b", 0.1799, 0.4722, 0.6177]], "relaxed_in": "r²SCAN", "starting_structure": "a guess, made by putting other elements into another crystal's structure, and relaxing or resizing it with learned potentials"}, "ground_state": {"method": "r²SCAN", "program": "dft", "energy_above_hull_meV_per_atom": 0, "magnetic_order": "none"}, "run_times": {"this_property": ["r²SCAN relaxation in a fixed cell for the elastic constants, 5 runs (34 atoms, 50 k-points): from 22 s (5 steps) to 80 s (8 steps) on 16 vCPUs (AMD EPYC), summing to 4.9 min."]}}